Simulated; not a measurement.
{"material": "amorphous Si₄₂Sr₃₄Al₂₄ oxide", "family": "silicate, aluminate and oxynitride glasses", "design": {"Al": 24, "Mg": 0, "Sr": 34, "La": 0, "Y": 0, "Sc": 0, "Ta": 0, "Ti": 0, "nitrogen": 0}, "nominal_atomic_percent": {"Si": 16.54, "Sr": 13.39, "Al": 9.45, "O": 60.63}, "method": "One small cell of this glass, which a learned potential quenched from the melt. r²SCAN in the DFT code relaxed the atoms without spin, in a cell whose volume the potential had set, and HSE06 was run on the result. A gap lies between a cell's highest filled and lowest empty levels at Γ, so tail and defect states count. The formation energy is from the elements' crystals and O₂ and N₂ molecules, with no correction. The quench is many orders of magnitude faster than any real melt's, and the glass has no hydrogen or pores, so a deposited film may be denser or lighter. This composition may crystallise or unmix when it is really melted.", "check_against_measurements": "None of these values has been checked against measurements.", "atoms_in_the_cell": {"Al": 8, "O": 49, "Si": 13, "Sr": 11}, "shows_crystalline_order": false, "formation_energy_ev_per_atom": -3.144, "r2scan_gap_ev": 4.138, "hse06_gap_ev": 5.193, "relaxation": {"converged": true, "steps": 15, "energy_change_ev": -0.159, "largest_force_left_ev_per_angstrom": 0.049}, "structure_from_the_learned_potential": {"cubic_cell_side_angstrom": 10.589, "positions_angstrom": {"Al": [[0.517, 7.658, 3.636], [3.03, 4.124, 9.825], [7.399, 5.348, 2.761], [2.467, 6.75, 1.428], [5.7, 2.793, 8.926], [0.39, 6.053, 6.325], [5.02, 3.171, 5.772], [2.253, 2.214, 4.188]], "O": [[4.693, 3.655, 10.081], [2.203, 2.646, 10.329], [4.727, 7.959, 4.66], [5.714, 7.846, 2.265], [7.954, 1.327, 3.39], [2.707, 2.537, 2.426], [2.891, 4.112, 8.058], [5.058, 1.128, 8.601], [0.987, 10.057, 6.194], [3.659, 6.398, 2.676], [5.952, 3.266, 7.271], [8.842, 2.537, 5.533], [2.655, 5.581, 0.136], [4.97, 9.589, 6.81], [0.262, 7.224, 7.596], [9.185, 4.761, 0.188], [2.02, 8.529, 4.226], [6.058, 9.333, 9.234], [0.886, 6.746, 2.185], [3.558, 2.269, 5.355], [0.473, 9.036, 0.195], [10.332, 6.77, 4.87], [1.883, 0.524, 3.904], [2.248, 0.28, 0.951], [10.062, 4.587, 6.519], [0.767, 3.075, 4.65], [7.684, 9.552, 2.573], [10.362, 9.374, 3.794], [8.349, 4.014, 3.396], [0.302, 2.097, 1.489], [7.021, 7.988, 5.928], [5.594, 0.713, 2.247], [6.09, 10.175, 4.529], [8.532, 8.423, 8.662], [0.243, 2.151, 7.181], [7.094, 5.654, 9.285], [2.972, 8.356, 0.752], [2.138, 5.887, 6.216], [7.484, 8.147, 0.383], [4.185, 6.464, 7.875], [8.212, 6.89, 2.561], [6.003, 5.686, 3.761], [2.466, 9.79, 9.071], [6.264, 2.918, 4.53], [4.463, 4.835, 5.875], [6.758, 4.814, 1.208], [8.305, 0.014, 10.241], [7.268, 3.051, 9.799], [7.295, 0.187, 7.395]], "Si": [[6.774, 0.201, 3.184], [1.134, 9.882, 4.615], [5.796, 8.91, 5.529], [7.327, 8.085, 1.978], [1.988, 9.488, 10.562], [5.856, 10.426, 7.991], [3.405, 5.295, 7.026], [10.362, 3.094, 5.979], [7.67, 9.242, 9.705], [4.977, 6.865, 3.436], [1.846, 1.895, 1.136], [7.626, 4.577, 10.376], [7.847, 2.722, 4.274]], "Sr": [[10.031, 6.973, 9.822], [2.442, 1.401, 7.81], [8.821, 1.65, 8.485], [5.109, 3.061, 1.896], [9.263, 8.828, 6.46], [10.542, 4.366, 2.281], [3.734, 9.778, 2.739], [2.531, 8.293, 7.121], [6.644, 5.744, 6.903], [9.775, 0.013, 1.62], [5.129, 6.892, 10.11]]}}, "structure_relaxed_by_dft": {"cubic_cell_side_angstrom": 10.589, "positions_angstrom": {"Al": [[0.612, 7.53, 3.577], [3.06, 4.133, 9.785], [7.341, 5.345, 2.686], [2.517, 6.787, 1.34], [5.697, 2.793, 8.873], [0.358, 5.998, 6.225], [4.947, 3.102, 5.741], [2.207, 2.128, 4.188]], "O": [[4.697, 3.611, 10.053], [2.156, 2.735, 10.372], [4.758, 7.926, 4.734], [5.733, 7.883, 2.32], [7.948, 1.296, 3.428], [2.698, 2.532, 2.456], [2.905, 4.063, 8.023], [5.041, 1.132, 8.592], [1.093, 10.03, 6.178], [3.642, 6.496, 2.679], [5.877, 3.285, 7.227], [8.789, 2.62, 5.505], [2.804, 5.649, 0.048], [5.037, 9.609, 6.854], [0.052, 7.292, 7.345], [9.156, 4.797, 0.233], [2.071, 8.462, 4.201], [6.121, 9.379, 9.269], [0.919, 6.775, 2.018], [3.521, 2.121, 5.354], [0.447, 9.104, 0.202], [10.558, 6.283, 4.543], [1.767, 0.451, 3.806], [2.235, 0.344, 0.936], [10.126, 4.516, 6.63], [0.755, 2.998, 4.713], [7.729, 9.522, 2.649], [10.367, 9.177, 3.903], [8.24, 3.971, 3.302], [0.265, 2.129, 1.515], [7.072, 8.019, 5.998], [5.613, 0.657, 2.252], [6.107, 10.157, 4.56], [8.691, 8.743, 8.814], [0.139, 2.009, 7.187], [7.187, 5.723, 9.209], [2.974, 8.419, 0.712], [2.115, 5.949, 6.348], [7.497, 8.158, 0.424], [4.277, 6.384, 7.818], [8.21, 6.859, 2.571], [5.993, 5.69, 3.753], [2.407, 9.822, 9.046], [6.2, 2.869, 4.5], [4.342, 4.752, 5.77], [6.667, 4.902, 1.118], [8.197, 0.132, 10.542], [7.255, 3.125, 9.748], [7.364, 0.311, 7.505]], "Si": [[6.784, 0.166, 3.203], [1.158, 9.776, 4.613], [5.83, 8.897, 5.578], [7.34, 8.082, 2.024], [1.964, 9.545, 10.554], [5.916, 10.472, 8.023], [3.406, 5.257, 6.999], [10.326, 3.036, 6.024], [7.691, 9.372, 9.861], [4.971, 6.89, 3.459], [1.807, 1.95, 1.153], [7.628, 4.64, 10.336], [7.787, 2.719, 4.256]], "Sr": [[9.961, 6.987, 9.701], [2.427, 1.373, 7.73], [8.946, 1.683, 8.814], [5.123, 2.996, 1.799], [9.209, 9.122, 6.561], [10.525, 4.464, 2.433], [3.721, 9.785, 2.71], [2.483, 8.251, 7.149], [6.615, 5.684, 6.799], [9.859, 10.572, 1.785], [5.206, 6.933, 10.012]]}}, "run_times": ["a learned potential's quench at 7 K/ps in LAMMPS, 4 melts to a run, 4 runs (399 to 401 atoms): 3,150 to 3,203 s each on 4 vCPUs (AMD EPYC).", "a learned potential's quench of 6 small cells in LAMMPS (81 atoms): 183 s on 4 vCPUs (AMD EPYC).", "r²SCAN relaxation, 6 runs (79 to 84 atoms): 23 to 54 s each on 16 vCPUs (AMD EPYC).", "r²SCAN single point, 6 runs (79 to 84 atoms): 7 to 20 s each on 16 vCPUs (AMD EPYC, Intel Xeon).", "HSE06 single point, 6 runs (79 to 84 atoms): 14 to 28 s each on 16 vCPUs (AMD EPYC, Intel Xeon)."]}